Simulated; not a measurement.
{"material": "Pca2₁ CoAsS(010) on P-43m Cu₃VSe₄(100)", "family": "junctions of semiconductors and insulators", "design": {"substrate": "Cu3VSe4", "film": "CoAsS", "fit": 1}, "method": "One abrupt interface between two stoichiometric slabs in vacuum, at 0 K, with the film strained to the substrate. Indices are on the axes of each space group's standard setting. Each crystal was relaxed beforehand in r²SCAN+rVV10 in VASP. The learned potential PET-MAD ranked its faces and endings, and with D3 chose the arrangement, and but for magnetic metals and some other magnets set the film's thinning and inner displacements and each slab's far face, which DFT holds as they are. r²SCAN+rVV10 in our DFT code (PAW, 480 eV, dipole correction) relaxed up to 6 Å on each side of the interface, and the same atoms of each slab alone, for up to three pairs of endings. The values are those of the pair with the highest work of separation less the cost of its two cuts, which is the potential's less what the bare slabs gain in DFT. Band edges are those of the unstrained bulk crystals in HSE06, plus any spin–orbit shift from r²SCAN in VASP, lined up by the atoms' potentials in each slab's middle, and followed to the interface along any field there.", "check_against_measurements": {"summary": "The valence offsets were compared with published measurements on 103 pairs, whatever face was measured, and the conduction offsets on 40, many of them derived from measured gaps. They were 0.91 and 0.93 eV off (root mean square). Half of the valence offsets were within 0.38 eV, but 19 missed by over 1 eV, and the worst by 3.9 eV. Sorted afterwards, those with a face that is said to be made neutral by a partly filled plane, or with a warning of a field, did no better than predicting no change, and those with a gap of over 6 eV were about 1.2 eV off. The work and the dipole are unchecked. About a fifth of the library was added after this comparison: most of its magnets, ordered alloys and semimetals, every crystal of over 24 atoms, and those with Pr, Nd or a noble gas.", "properties": {"valence offset": {"bar": "missed, with a mean error in a change of 0.92 eV, against a bar of 0.35 and 1.76 for predicting no change", "least_change_taken_as_resolved": "0.95 eV"}, "conduction offset": {"bar": "missed, with a mean error in a change of 0.70 eV, against a bar of 0.35 and 1.42 for predicting no change", "least_change_taken_as_resolved": "0.95 eV"}}}, "warnings": ["Nothing tests how far the two crystals would react in time, or whether this interface could be grown. Other faces, endings or oxygen contents can give very different values."], "caution": "Some of these results are doubtful; see the notes after them.", "substrate": {"formula": "Cu3VSe4", "space_group": "P-43m", "lattice_lengths_A": [5.546, 5.546, 5.546], "face": "(100)", "cells_in_the_ending": 2, "outer_planes_before_relaxing": "Cu, Se₄ at 1.4 Å, Cu₄V₂ at 2.8 Å", "on_the_relaxed_bare_face": "each element's outermost atom lies at a depth of 0.0 Å for Se, 1.3 Å for Cu and 1.4 Å for V", "hse06_gap_eV": 1.7, "r2scan_rvv10_gap_without_spin_orbit_coupling_eV": 0.99, "spin_orbit_coupling_included": true, "bare_ionisation_energy_eV": 5.93, "bare_electron_affinity_eV": 4.24}, "film": {"formula": "CoAsS", "space_group": "Pca2_1", "lattice_lengths_A": [5.544, 5.55, 5.539], "face": "(010)", "cells_in_the_ending": 1, "outer_planes_before_relaxing": "S₂, Co₂ at 0.6 Å, As₂ at 1.3 Å, As₂ at 2.8 Å", "on_the_relaxed_bare_face": "each element's outermost atom lies at a depth of 0.0 Å for S, 0.7 Å for Co and 1.2 Å for As", "note": "The lattice lengths are the unstrained crystal's, and the bare levels the strained film's.", "hse06_gap_eV": 1.78, "r2scan_rvv10_gap_without_spin_orbit_coupling_eV": 1.12, "spin_orbit_coupling_included": true, "bare_ionisation_energy_eV": 6.11, "bare_electron_affinity_eV": 4.33}, "fit": "2 cells of CoAsS(010) on 2 of Cu₃VSe₄(100), with [10-1] along [011], in 61.5 Å² and 160 atoms; the film is strained by +0.1% and +0.0% in the plane and +0.1% along its normal", "values": {"valence_offset_eV": -0.12, "conduction_offset_eV": -0.03, "work_of_separation_J_per_m2": 0.71, "shortest_distance_across_A": 2.29, "interface_dipole_eV": 0.06, "alignment": "between types I and II, as the two conduction edges are nearly level"}, "standard_errors": {}, "definitions": {"valence_offset_eV": "The film's valence edge less the substrate's.", "conduction_offset_eV": "The film's conduction edge less the substrate's.", "work_of_separation_J_per_m2": "The energy to part the interface into two relaxed slabs, with the film still strained.", "shortest_distance_across_A": "The shortest distance between an atom of the substrate and one of the film.", "interface_dipole_eV": "How far joining raises the film's levels against the substrate's, from where a common vacuum level puts them."}, "search": ["the learned potential PET-MAD, with D3's dispersion, relaxed 32 placings, and has a work of separation of 0.76 J/m² for this one", "Cu₃VSe₄(100) is made neutral by a partly filled outer plane, and ends, before relaxing and in 2 cells of its face, in Cu, Se₄ at 1.4 Å, Cu₄V₂ at 2.8 Å", "CoAsS ends, before relaxing and in one cell of its face, in S₂, Co₂ at 0.6 Å, As₂ at 1.3 Å, As₂ at 2.8 Å"], "other_endings": [], "bonding": "shortest distance across 2.29 Å (S–Cu, the film's atom first); contacts within 1.17 times their covalent radii and 0.7 Å of both atoms' shortest: S–Cu 1.6 per nm² at 2.29 Å, As–Cu 1.6 per nm² at 2.42 Å, Co–Cu 1.6 per nm² at 2.65 Å, Co–Se 3.3 per nm² at 2.69–2.72 Å", "structure": {"cell_A": [[5.546, 5.546, 0.0], [-5.546, 5.546, 0.0], [0.0, 0.0, 57.6]], "symbols": "Cu Se Se Se Se Cu Cu V Cu Cu V Se Se Se Se Cu Cu Se Se Se Se Cu Cu V Cu Cu V Se Se Se Se Cu Cu Se Se Se Se Cu Cu V Cu Cu V Se Se Se Se Cu Cu Se Se Se Se Cu Cu V Cu Cu V Se Se Se Se Cu S S Co Co As As As As Co Co S S S S Co Co As As As As Co Co S S S S Co Co As As As As Co Co S S S S Co Co As As As As Co Co S S S S Co Co As As As As Co Co S S S S Co Co As As As As Co Co S S S S Co Co As As As As Co Co S S S S Co Co As As As As Co Co S S", "substrate_atoms": 64, "positions_from_the_learned_potential_A": [[2.76, 2.77, 7.2], [-1.39, 9.7, 8.35], [1.38, 1.38, 8.35], [-1.47, 4.08, 8.3], [1.46, 7.0, 8.29], [0.02, 8.27, 9.69], [2.73, 5.56, 9.69], [-2.78, 8.31, 9.75], [-0.02, 2.81, 9.69], [-2.74, 5.52, 9.68], [2.77, 8.31, 9.66], [1.41, 4.13, 11.06], [-1.42, 6.96, 11.06], [1.41, 9.67, 11.04], [4.13, 6.96, 11.04], [2.77, 2.77, 12.47], [-2.77, 2.77, 12.47], [4.13, 4.13, 13.88], [-4.13, 6.96, 13.88], [-1.42, 4.13, 13.88], [1.42, 6.96, 13.88], [-0.0, 8.32, 15.24], [2.77, 5.55, 15.24], [2.77, 2.77, 15.24], [-0.0, 2.77, 15.24], [-2.77, 5.55, 15.24], [-2.77, 2.77, 15.24], [1.42, 4.13, 16.6], [-1.42, 6.96, 16.6], [1.42, 9.68, 16.6], [-1.42, 1.42, 16.6], [2.77, 2.77, 18.02], [-2.77, 2.77, 18.02], [4.13, 4.13, 19.43], [-4.13, 6.96, 19.43], [-1.42, 4.13, 19.43], [1.42, 6.96, 19.43], [-0.0, 8.32, 20.79], [2.77, 5.55, 20.79], [2.77, 2.77, 20.79], [-0.0, 2.77, 20.79], [-2.77, 5.55, 20.79], [-2.77, 2.77, 20.79], [1.42, 4.13, 22.15], [-1.42, 6.96, 22.15], [1.42, 9.68, 22.15], [-1.42, 1.42, 22.15], [2.77, 2.77, 23.57], [-2.75, 2.79, 23.55], [-1.4, 9.64, 25.01], [1.39, 1.45, 25.02], [-1.35, 4.14, 24.94], [1.39, 6.99, 24.94], [-0.02, 8.24, 26.44], [2.71, 5.53, 26.28], [2.77, 2.77, 26.37], [0.02, 2.85, 26.43], [-2.72, 5.56, 26.28], [-2.75, 2.8, 26.24], [1.55, 4.1, 27.8], [-1.56, 6.97, 27.79], [-4.08, 4.17, 27.64], [4.09, 6.92, 27.63], [2.13, 7.69, 28.65], [3.4, 6.54, 50.4], [-3.5, 3.77, 50.39], [-1.54, 4.54, 49.72], [1.44, 7.32, 49.72], [-0.76, 7.95, 49.21], [0.67, 5.18, 49.21], [3.44, 5.18, 47.65], [2.01, 7.96, 47.65], [-1.39, 7.29, 46.95], [-4.25, 4.52, 46.95], [-0.77, 9.38, 46.36], [0.67, 6.61, 46.36], [3.45, 6.62, 44.91], [-3.56, 3.84, 44.91], [-1.47, 4.51, 44.3], [1.37, 7.28, 44.3], [-0.77, 7.93, 43.58], [0.67, 5.16, 43.58], [3.44, 5.16, 42.14], [2.0, 7.93, 42.14], [-1.41, 7.28, 41.42], [-4.24, 4.51, 41.42], [-0.79, 9.39, 40.8], [0.68, 6.62, 40.81], [3.45, 6.62, 39.36], [-3.56, 3.84, 39.36], [-1.47, 4.51, 38.75], [1.37, 7.28, 38.75], [-0.77, 7.93, 38.03], [0.67, 5.16, 38.03], [3.44, 5.16, 36.58], [2.0, 7.93, 36.58], [-1.41, 7.28, 35.86], [-4.24, 4.51, 35.86], [-0.79, 9.39, 35.25], [0.68, 6.62, 35.25], [3.45, 6.61, 33.81], [-3.55, 3.84, 33.82], [-1.48, 4.52, 33.2], [1.37, 7.28, 33.22], [-0.78, 7.94, 32.49], [0.67, 5.15, 32.5], [3.44, 5.18, 30.97], [2.03, 7.98, 31.07], [-1.37, 7.32, 30.34], [-4.28, 4.53, 30.39], [-0.76, 9.36, 29.78], [0.65, 6.55, 29.85], [-2.14, 6.54, 50.4], [2.05, 3.77, 50.39], [4.01, 4.54, 49.72], [1.44, 1.77, 49.72], [-0.76, 2.41, 49.21], [-4.88, 5.18, 49.21], [-2.11, 5.18, 47.65], [2.01, 2.41, 47.65], [-1.39, 1.75, 46.95], [1.29, 4.52, 46.95], [-0.77, 3.84, 46.36], [0.67, 1.06, 46.36], [-2.1, 6.62, 44.91], [1.99, 3.84, 44.91], [4.08, 4.51, 44.3], [1.37, 1.73, 44.3], [-0.77, 2.39, 43.58], [-4.88, 5.16, 43.58], [-2.1, 5.16, 42.14], [2.0, 2.39, 42.14], [-1.41, 1.73, 41.42], [1.3, 4.51, 41.42], [-0.79, 3.84, 40.8], [0.68, 1.07, 40.81], [-2.1, 6.62, 39.36], [1.99, 3.84, 39.36], [4.08, 4.51, 38.75], [1.37, 1.73, 38.75], [-0.77, 2.39, 38.03], [-4.88, 5.16, 38.03], [-2.1, 5.16, 36.58], [2.0, 2.39, 36.58], [-1.41, 1.73, 35.86], [1.3, 4.51, 35.86], [-0.79, 3.84, 35.25], [0.68, 1.07, 35.25], [-2.1, 6.61, 33.8], [2.0, 3.83, 33.81], [4.07, 4.51, 33.2], [1.38, 1.74, 33.2], [-0.76, 2.4, 32.5], [-4.88, 5.17, 32.5], [-2.11, 5.19, 30.97], [2.01, 2.39, 30.96], [-1.36, 1.77, 30.38], [1.26, 4.51, 30.36], [-0.77, 3.8, 29.79], [0.66, 1.02, 29.78]], "relaxed_positions_A": [[2.76, 2.77, 7.2], [-1.39, 9.7, 8.35], [1.38, 1.38, 8.35], [-1.47, 4.08, 8.3], [1.46, 7.0, 8.29], [0.02, 8.27, 9.69], [2.73, 5.56, 9.69], [-2.78, 8.31, 9.75], [-0.02, 2.81, 9.69], [-2.74, 5.52, 9.68], [2.77, 8.31, 9.66], [1.41, 4.13, 11.06], [-1.42, 6.96, 11.06], [1.41, 9.67, 11.04], [4.13, 6.96, 11.04], [2.77, 2.77, 12.47], [-2.77, 2.77, 12.47], [4.13, 4.13, 13.88], [-4.13, 6.96, 13.88], [-1.42, 4.13, 13.88], [1.42, 6.96, 13.88], [0.0, 8.32, 15.24], [2.77, 5.55, 15.24], [2.77, 2.77, 15.24], [0.0, 2.77, 15.24], [-2.77, 5.55, 15.24], [-2.77, 2.77, 15.24], [1.42, 4.13, 16.6], [-1.42, 6.96, 16.6], [1.42, 9.68, 16.6], [-1.42, 1.42, 16.6], [2.77, 2.77, 18.02], [-2.77, 2.77, 18.02], [4.13, 4.13, 19.43], [-4.13, 6.96, 19.43], [-1.42, 4.13, 19.43], [1.42, 6.96, 19.43], [0.0, 8.32, 20.79], [2.77, 5.55, 20.79], [2.77, 2.77, 20.79], [0.0, 2.77, 20.79], [-2.77, 5.55, 20.79], [-2.77, 2.77, 20.79], [1.42, 4.13, 22.15], [-1.42, 6.96, 22.15], [1.42, 9.68, 22.15], [-1.42, 1.42, 22.15], [2.74, 2.74, 23.56], [-2.78, 2.77, 23.53], [-1.42, 9.61, 24.96], [1.35, 1.41, 24.98], [-1.38, 4.12, 24.93], [1.37, 6.93, 24.89], [-0.06, 8.19, 26.35], [2.7, 5.49, 26.25], [2.75, 2.74, 26.33], [0.0, 2.81, 26.4], [-2.75, 5.54, 26.27], [-2.79, 2.75, 26.21], [1.53, 4.08, 27.75], [-1.56, 6.94, 27.75], [-4.15, 4.12, 27.55], [4.06, 6.89, 27.59], [2.24, 7.83, 28.74], [3.43, 6.58, 50.46], [-3.48, 3.81, 50.46], [-1.51, 4.58, 49.79], [1.47, 7.35, 49.79], [-0.74, 7.99, 49.28], [0.69, 5.21, 49.28], [3.46, 5.22, 47.72], [2.03, 7.99, 47.71], [-1.37, 7.33, 47.02], [-4.23, 4.55, 47.02], [-0.75, 9.42, 46.43], [0.69, 6.64, 46.43], [3.47, 6.65, 44.98], [-3.53, 3.88, 44.98], [-1.45, 4.55, 44.37], [1.39, 7.31, 44.37], [-0.75, 7.97, 43.65], [0.69, 5.2, 43.65], [3.47, 5.2, 42.2], [2.02, 7.97, 42.2], [-1.38, 7.32, 41.49], [-4.22, 4.55, 41.49], [-0.76, 9.43, 40.87], [0.7, 6.65, 40.87], [3.47, 6.65, 39.43], [-3.53, 3.88, 39.43], [-1.45, 4.55, 38.82], [1.39, 7.31, 38.82], [-0.75, 7.97, 38.1], [0.69, 5.2, 38.1], [3.47, 5.2, 36.65], [2.02, 7.97, 36.65], [-1.38, 7.32, 35.93], [-4.22, 4.55, 35.93], [-0.76, 9.43, 35.32], [0.7, 6.65, 35.32], [3.48, 6.65, 33.88], [-3.53, 3.88, 33.88], [-1.45, 4.55, 33.26], [1.39, 7.31, 33.28], [-0.76, 7.98, 32.55], [0.69, 5.19, 32.56], [3.46, 5.19, 31.04], [2.05, 7.99, 31.15], [-1.34, 7.34, 30.41], [-4.27, 4.55, 30.48], [-0.74, 9.38, 29.83], [0.69, 6.58, 29.87], [-2.12, 6.58, 50.46], [2.07, 3.81, 50.46], [4.03, 4.58, 49.79], [1.47, 1.81, 49.79], [-0.74, 2.44, 49.28], [-4.86, 5.21, 49.28], [-2.09, 5.22, 47.72], [2.03, 2.44, 47.71], [-1.37, 1.78, 47.02], [1.32, 4.55, 47.02], [-0.75, 3.87, 46.43], [0.69, 1.1, 46.43], [-2.07, 6.65, 44.98], [2.01, 3.88, 44.98], [4.1, 4.55, 44.37], [1.39, 1.77, 44.37], [-0.75, 2.42, 43.65], [-4.85, 5.2, 43.65], [-2.08, 5.2, 42.2], [2.02, 2.42, 42.2], [-1.38, 1.77, 41.49], [1.33, 4.55, 41.49], [-0.76, 3.88, 40.87], [0.7, 1.11, 40.87], [-2.07, 6.65, 39.43], [2.01, 3.88, 39.43], [4.1, 4.55, 38.82], [1.39, 1.77, 38.82], [-0.75, 2.42, 38.1], [-4.85, 5.2, 38.1], [-2.08, 5.2, 36.65], [2.02, 2.42, 36.65], [-1.38, 1.77, 35.93], [1.33, 4.55, 35.93], [-0.76, 3.88, 35.32], [0.7, 1.11, 35.32], [-2.07, 6.65, 33.87], [2.02, 3.87, 33.87], [4.09, 4.55, 33.25], [1.4, 1.77, 33.25], [-0.75, 2.44, 32.56], [-4.86, 5.21, 32.57], [-2.08, 5.2, 31.04], [2.03, 2.41, 31.02], [-1.34, 1.79, 30.46], [1.29, 4.54, 30.42], [-0.75, 3.82, 29.84], [0.68, 1.02, 29.84]], "largest_force_eV_per_A": 0.035}, "notes_on_the_results": {"warnings": ["Cu₃VSe₄'s bare levels, and so the dipole, are those of its partly filled plane, and may be far from a real surface's. So may the line-up, where the crystals hardly bond.", "Alone, the slab of Cu₃VSe₄ has rearranged, moving an atom of Cu by 3.9 Å. Its bare levels are that slab's, and the work is measured against it."]}, "run_times": ["structure search with the learned potential PET-MAD and D3 (160 atoms): 279 s on 16 vCPUs (AMD EPYC).", "r²SCAN+rVV10 potentials and edges of a bulk crystal in our DFT code, 2 runs (8 to 12 atoms): 6 to 11 s each on 16 vCPUs (Intel Xeon).", "HSE06 band edges of a bulk crystal in our DFT code, 2 runs (8 to 12 atoms): 11 to 16 s each on 16 vCPUs (AMD EPYC, Intel Xeon).", "r²SCAN+rVV10 relaxation of a slab in our DFT code, 3 runs (64 to 160 atoms): 73 to 468 s each on 16 vCPUs (Intel Xeon).", "r²SCAN+rVV10 single point of a slab in our DFT code, 3 runs (64 to 160 atoms): 133 to 523 s each on 16 vCPUs (Intel Xeon)."]}